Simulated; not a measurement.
{"series": "The ideal strength of wurtzite AlN in shear on (1 0 -1 0) along [-1 2 -1 0], by its share of Sc on Al sites", "what_changes": "the guest's share, in an ordered cell", "about": "These values are gathered from the members' own records, and the series may have further members that aren't given here. A pair of members is compared in the methods that have both. The methods disagree on it if two put it in opposite orders, each by more than any stated margin, and it's otherwise too close to tell if one is within that margin. Signs are counted likewise. A percentage is null where the mean size is within the margin. Agreement between methods doesn't show that they're right.", "quantities": [{"quantity": "the peak stress, in GPa", "methods_and_checks": ["The ideal strength is the first peak of the true stress against the engineering strain, along a path that keeps the cell's periodicity and the symmetry that the load leaves. It is an upper bound for a crystal with no defects, and real ones usually fail far below it. But where a guest's first peak comes at under 65% of the strain of the pure host's, its path is followed on, and a clearly higher peak is given in its place, unless the cell keeps a strain of over 5% along the load, or a change in energy of over 0.2 eV, once it's unloaded from there. Each functional followed its own path in VASP 6.6.1 (a patched build), but any value of HSE06's is an estimate from a single point. Earlier instabilities were tested only in the pure host. Values of this sort haven't been checked against measurements."], "members": [{"member": "1 of 8 Al sites", "r2SCAN": 14.0, "PBEsol": 11.7, "RPBE": 13.0, "HSE06": 13.4}, {"member": "1 of 6 Al sites", "r2SCAN": 14.8, "PBEsol": 12.3, "RPBE": 13.6, "HSE06": 14.2}, {"member": "1 of 4 Al sites", "note": "With no load, the cell is 0.21 eV lower if the guests' whole plane slides onto other sites, past a barrier. That is no longer wurtzite, and wasn't followed.", "r2SCAN": 13.9, "PBEsol": 11.9, "RPBE": 12.9, "HSE06": 13.6}, {"member": "1 of 2 Al sites", "r2SCAN": 8.36, "PBEsol": 6.73, "RPBE": 8.21, "HSE06": 8.23}], "agreement": {"margin": 0.2, "all methods": {"on_each_member's_sign": {"agree": 4, "disagree": 0}, "on_each_pair's_order": {"agree": 5, "disagree": 0, "too_close_to_tell": 1}}, "PBEsol against r2SCAN": {"on_each_member's_sign": {"agree": 4, "disagree": 0}, "on_each_pair's_order": {"agree": 5, "disagree": 0, "too_close_to_tell": 1}, "mean_difference": -2.11, "mean_absolute_difference_as_percent_of_the_mean_size": 16.5, "mean_absolute_difference_in_changes_between_members_as_percent_of_their_mean_size": 15.0}, "RPBE against r2SCAN": {"on_each_member's_sign": {"agree": 4, "disagree": 0}, "on_each_pair's_order": {"agree": 5, "disagree": 0, "too_close_to_tell": 1}, "mean_difference": -0.837, "mean_absolute_difference_as_percent_of_the_mean_size": 6.6, "mean_absolute_difference_in_changes_between_members_as_percent_of_their_mean_size": 16.2}, "HSE06 against r2SCAN": {"on_each_member's_sign": {"agree": 4, "disagree": 0}, "on_each_pair's_order": {"agree": 5, "disagree": 0, "too_close_to_tell": 1}, "mean_difference": -0.408, "mean_absolute_difference_as_percent_of_the_mean_size": 3.2, "mean_absolute_difference_in_changes_between_members_as_percent_of_their_mean_size": 8.8}}}, {"quantity": "the peak stress's change from the pure host's, in per cent", "methods_and_checks": ["The ideal strength is the first peak of the true stress against the engineering strain, along a path that keeps the cell's periodicity and the symmetry that the load leaves. It is an upper bound for a crystal with no defects, and real ones usually fail far below it. But where a guest's first peak comes at under 65% of the strain of the pure host's, its path is followed on, and a clearly higher peak is given in its place, unless the cell keeps a strain of over 5% along the load, or a change in energy of over 0.2 eV, once it's unloaded from there. Each functional followed its own path in VASP 6.6.1 (a patched build), but any value of HSE06's is an estimate from a single point. Earlier instabilities were tested only in the pure host. Values of this sort haven't been checked against measurements."], "members": [{"member": "1 of 8 Al sites", "r2SCAN": -29.8, "PBEsol": -30.2, "RPBE": -27.6}, {"member": "1 of 6 Al sites", "r2SCAN": -25.8, "PBEsol": -26.8, "RPBE": -24.1}, {"member": "1 of 4 Al sites", "note": "With no load, the cell is 0.21 eV lower if the guests' whole plane slides onto other sites, past a barrier. That is no longer wurtzite, and wasn't followed.", "r2SCAN": -30.3, "PBEsol": -28.9, "RPBE": -28.5}, {"member": "1 of 2 Al sites", "r2SCAN": -58.0, "PBEsol": -59.9, "RPBE": -54.3}], "agreement": {"margin": 2.0, "all methods": {"on_each_member's_sign": {"agree": 4, "disagree": 0}, "on_each_pair's_order": {"agree": 5, "disagree": 0, "too_close_to_tell": 1}}, "PBEsol against r2SCAN": {"on_each_member's_sign": {"agree": 4, "disagree": 0}, "on_each_pair's_order": {"agree": 5, "disagree": 0, "too_close_to_tell": 1}, "mean_difference": -0.475, "mean_absolute_difference_as_percent_of_the_mean_size": 3.3, "mean_absolute_difference_in_changes_between_members_as_percent_of_their_mean_size": 10.8}, "RPBE against r2SCAN": {"on_each_member's_sign": {"agree": 4, "disagree": 0}, "on_each_pair's_order": {"agree": 5, "disagree": 0, "too_close_to_tell": 1}, "mean_difference": 2.35, "mean_absolute_difference_as_percent_of_the_mean_size": 6.5, "mean_absolute_difference_in_changes_between_members_as_percent_of_their_mean_size": 6.6}}}]}